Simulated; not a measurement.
{"series": "A film of ZrO₂, 8 cation planes thick, at the polar bulk's lattice, between Ni(001) electrodes", "what_changes": "the film's phase, on a face of the fluorite's cube", "about": "These values are gathered from the members' own records, and the series may have further members that aren't given here. A pair of members is compared in the methods that have both. The methods disagree on it if two put it in opposite orders, each by more than any stated margin, and it's otherwise too close to tell if one is within that margin. Signs are counted likewise. A percentage is null where the mean size is within the margin. Agreement between methods doesn't show that they're right.", "quantities": [{"quantity": "the mean of the two faces' electron barriers, with HSE06's band edges, in eV", "methods_and_checks": ["Each is a shorted, periodic stack at 0 K, relaxed in r²SCAN+rVV10 in VASP from one domain, with interfaces that the learned potential PET-MAD proposed. The other methods are single points on that structure. The electrodes are strained onto the film, by amounts and in cells that can differ between members. An alloy is one ordered arrangement. A stack with an electrode of pure Fe, Co or Ni has collinear spin, and any other has no spin, even if it's magnetic. A barrier is the distance from the Fermi level to the film's band edge, extrapolated to its outermost cations along the straight line of the electrostatic potential at its middle's atoms, whose slope is the field. In a polar (001) fluorite that line is fitted with a tail from each face, which falls to 31% a plane, so its field is the one that the middle would have without the faces' distortions. The values with HSE06's edges are r²SCAN+rVV10's, moved by HSE06's shift of the edge in the film's bulk, so for one bulk their changes are r²SCAN+rVV10's own. These ideal interfaces miss our marks against measured ones, which are rough, oxidised and full of defects. Our 52 barriers with HSE06's edges are a mean of 0.6 eV (28%) off, counting three that we couldn't calculate as wholly wrong, and their changes between electrodes 0.47 eV (94%), with 71% of signs right. In GaN the Fermi level always came out too near the valence band, by up to 1.2 eV. In our own tests, HSE06 in the whole stack differed from its edges alone by a mean of 0.15 eV, and by up to 0.7 (25%). An electrode twice as thick moved two stacks' barriers by up to 0.07 eV (3%), and Quantum ESPRESSO matched VASP's PBEsol barriers to a mean of 0.01 eV (under 1%). Faces of nearly the same energy can have very different barriers, and the search can miss a lower one. Between HfO₂, Hf₀.₅Zr₀.₅O₂ and ZrO₂ on one electrode, beyond the usual shift between those films, 30% of the barriers differed by over 0.25 eV (14% of their mean), and the worst by 2.5 eV, which can reverse the change on switching. So such a difference may come from the face that was found, and not from the film or electrode."], "members": [{"member": "monoclinic (P2₁/c)", "HSE06's edges on r²SCAN+rVV10's line-up": 1.49}, {"member": "polar (Pca2₁)", "HSE06's edges on r²SCAN+rVV10's line-up": 2.38}, {"member": "tetragonal (P4₂/nmc)", "HSE06's edges on r²SCAN+rVV10's line-up": 1.42}]}, {"quantity": "the mean of the two faces' electron barriers, in eV", "methods_and_checks": ["Each is a shorted, periodic stack at 0 K, relaxed in r²SCAN+rVV10 in VASP from one domain, with interfaces that the learned potential PET-MAD proposed. The other methods are single points on that structure. The electrodes are strained onto the film, by amounts and in cells that can differ between members. An alloy is one ordered arrangement. A stack with an electrode of pure Fe, Co or Ni has collinear spin, and any other has no spin, even if it's magnetic. A barrier is the distance from the Fermi level to the film's band edge, extrapolated to its outermost cations along the straight line of the electrostatic potential at its middle's atoms, whose slope is the field. In a polar (001) fluorite that line is fitted with a tail from each face, which falls to 31% a plane, so its field is the one that the middle would have without the faces' distortions. These ideal interfaces miss our marks against measured ones, which are rough, oxidised and full of defects. Our 52 barriers with HSE06's edges are a mean of 0.6 eV (28%) off, counting three that we couldn't calculate as wholly wrong, and their changes between electrodes 0.47 eV (94%), with 71% of signs right. In GaN the Fermi level always came out too near the valence band, by up to 1.2 eV. In our own tests, HSE06 in the whole stack differed from its edges alone by a mean of 0.15 eV, and by up to 0.7 (25%). An electrode twice as thick moved two stacks' barriers by up to 0.07 eV (3%), and Quantum ESPRESSO matched VASP's PBEsol barriers to a mean of 0.01 eV (under 1%). Faces of nearly the same energy can have very different barriers, and the search can miss a lower one. Between HfO₂, Hf₀.₅Zr₀.₅O₂ and ZrO₂ on one electrode, beyond the usual shift between those films, 30% of the barriers differed by over 0.25 eV (14% of their mean), and the worst by 2.5 eV, which can reverse the change on switching. So such a difference may come from the face that was found, and not from the film or electrode."], "members": [{"member": "monoclinic (P2₁/c)", "r²SCAN+rVV10": 1.1, "PBEsol": 0.96, "LDA": 0.93, "RPBE": 1.01}, {"member": "polar (Pca2₁)", "r²SCAN+rVV10": 1.97, "PBEsol": 1.76, "LDA": 1.73, "RPBE": 1.8}, {"member": "tetragonal (P4₂/nmc)", "r²SCAN+rVV10": 1.0, "PBEsol": 0.88, "LDA": 0.85, "RPBE": 0.9}], "agreement": {"margin": 0.05, "all methods": {"on_each_member's_sign": {"agree": 3, "disagree": 0}, "on_each_pair's_order": {"agree": 3, "disagree": 0}}, "PBEsol against r²SCAN+rVV10": {"on_each_member's_sign": {"agree": 3, "disagree": 0}, "on_each_pair's_order": {"agree": 3, "disagree": 0}, "mean_difference": -0.157, "mean_absolute_difference_as_percent_of_the_mean_size": 11.5, "mean_absolute_difference_in_changes_between_members_as_percent_of_their_mean_size": 9.3}, "LDA against r²SCAN+rVV10": {"on_each_member's_sign": {"agree": 3, "disagree": 0}, "on_each_pair's_order": {"agree": 3, "disagree": 0}, "mean_difference": -0.187, "mean_absolute_difference_as_percent_of_the_mean_size": 13.8, "mean_absolute_difference_in_changes_between_members_as_percent_of_their_mean_size": 9.3}, "RPBE against r²SCAN+rVV10": {"on_each_member's_sign": {"agree": 3, "disagree": 0}, "on_each_pair's_order": {"agree": 3, "disagree": 0}, "mean_difference": -0.12, "mean_absolute_difference_as_percent_of_the_mean_size": 8.8, "mean_absolute_difference_in_changes_between_members_as_percent_of_their_mean_size": 8.2}}}, {"quantity": "the energy over the polar capacitor's, in meV per formula unit", "methods_and_checks": ["Each is a shorted, periodic stack at 0 K, relaxed in r²SCAN+rVV10 in VASP from one domain, with interfaces that the learned potential PET-MAD proposed. The other methods are single points on that structure. The electrodes are strained onto the film, by amounts and in cells that can differ between members. An alloy is one ordered arrangement. A stack with an electrode of pure Fe, Co or Ni has collinear spin, and any other has no spin, even if it's magnetic. These energies have no measured values to be checked against. Faces of nearly the same energy can have very different barriers, and the search can miss a lower one. Between HfO₂, Hf₀.₅Zr₀.₅O₂ and ZrO₂ on one electrode, beyond the usual shift between those films, 30% of the barriers differed by over 0.25 eV (14% of their mean), and the worst by 2.5 eV, which can reverse the change on switching. So such a difference may come from the face that was found, and not from the film or electrode."], "members": [{"member": "monoclinic (P2₁/c)", "r²SCAN+rVV10": -44.29, "PBEsol": -67.98, "LDA": -53.49, "RPBE": -118.0}, {"member": "tetragonal (P4₂/nmc)", "r²SCAN+rVV10": 53.96, "PBEsol": 55.1, "LDA": 49.22, "RPBE": 60.4}], "agreement": {"margin": 3.0, "all methods": {"on_each_member's_sign": {"agree": 2, "disagree": 0}, "on_each_pair's_order": {"agree": 1, "disagree": 0}}, "PBEsol against r²SCAN+rVV10": {"on_each_member's_sign": {"agree": 2, "disagree": 0}, "on_each_pair's_order": {"agree": 1, "disagree": 0}, "mean_difference": -11.3, "mean_absolute_difference_as_percent_of_the_mean_size": 25.3, "mean_absolute_difference_in_changes_between_members_as_percent_of_their_mean_size": 25.3}, "LDA against r²SCAN+rVV10": {"on_each_member's_sign": {"agree": 2, "disagree": 0}, "on_each_pair's_order": {"agree": 1, "disagree": 0}, "mean_difference": -6.97, "mean_absolute_difference_as_percent_of_the_mean_size": 14.2, "mean_absolute_difference_in_changes_between_members_as_percent_of_their_mean_size": 4.5}, "RPBE against r²SCAN+rVV10": {"on_each_member's_sign": {"agree": 2, "disagree": 0}, "on_each_pair's_order": {"agree": 1, "disagree": 0}, "mean_difference": -33.6, "mean_absolute_difference_as_percent_of_the_mean_size": 81.6, "mean_absolute_difference_in_changes_between_members_as_percent_of_their_mean_size": 81.6}}}]}